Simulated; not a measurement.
{"formula": "Pd(SeO3)2", "space_group": "P2_1/c", "property": "effective masses", "method": {"name": "r²SCAN without spin–orbit coupling or phonons, as the bare bands' conductivity masses, averaged over each edge's carriers at 300 K", "program": "The DFT code and BoltzTraP2 26.3.1"}, "notes": ["A carrier's mass is the harmonic mean over directions.", "The distance to the next band is the least at one k-point, among the states within 0.1 eV of the edge.", "Coordinates of k are in the reciprocal axes of the conventional cell.", "The remaining notes are on the crystal's structure and ground state.", "In our tests on compounds of Rh, Ir, Pd, Pt or Au with oxygen or a halogen, the gap in r²SCAN was typically 30 to 50% narrower than HSE06's, which may itself be too wide."], "caution": "Some of these results are doubtful; see the notes after them.", "structure": {"cell": {"a": 5.167, "b": 6.817, "c": 8.926, "beta": 124.27}, "sites": [["Pd", "2a", 0, 0, 0], ["Se", "4e", 0.3226, 0.1797, 0.8078], ["O", "4e", 0.1991, 0.0801, 0.2573], ["O", "4e", 0.2847, 0.7319, 0.5816], ["O", "4e", 0.3181, 0.166, 1.0007]], "relaxed_in": "r²SCAN", "starting_structure": "a guess, made by putting other elements into another crystal's structure, and relaxing or resizing it with learned potentials"}, "values": {"electron_mass_mₑ": 1.6, "electron_masses_by_direction_mₑ": {"at 14° from the normal to the ab plane": 1.4, "along b": 1.6, "at 14° from a": 1.9}, "electron_density_of_states_mass_mₑ": 2.2, "effective_density_of_conduction_states_at_300_K_per_cm3": 8.3e+19, "conduction_bottom_at": "Γ", "distance_to_the_next_conduction_band_eV": 0.0, "hole_mass_mₑ": 3.1, "hole_masses_by_direction_mₑ": {"normal to the bc plane": 1.8, "along b": 4.2, "along c": 6.3}, "hole_density_of_states_mass_mₑ": 3.6, "effective_density_of_valence_states_at_300_K_per_cm3": 1.7e+20, "valence_top_at": "zone-boundary point k = (0.5, 0, 0)", "distance_to_the_next_valence_band_eV": 0.13}, "ground_state": {"method": "r²SCAN", "program": "dft", "energy_above_hull_meV_per_atom": 0, "magnetic_order": "none"}, "notes_on_the_results": {"notes": ["HSE06 puts the valence top near k = (0, 0.33, 0), so the holes' masses may differ from these.", "The gap of these bands, 1.65 eV, is well under HSE06's with spin–orbit coupling, 2.84, so their edges may be other states than the real ones, or have other shapes."], "on_the_method": {"known_error": "We have no test on bands as narrow as its holes', whose masses depend strongly on the functional, and whose real carriers often hop as small polarons."}}, "run_times": {"this_property": ["r²SCAN single point with band energies, 5 runs (18 atoms, 36 k-points): from 10 s (bands at 65 k-points) to 28 s (bands at 320 k-points) on 16 vCPUs (AMD EPYC), summing to 94 s.", "r²SCAN single point with band energies (18 atoms, 36 k-points, bands at 20 k-points): 12 s on 4 vCPUs (AMD EPYC).", "BoltzTraP2, band interpolation and Boltzmann transport (18 atoms, 6 bands, 593 irreducible k-points): 27 s on 4 vCPUs (AMD EPYC).", "Together these used 28 vCPU-minutes."]}}